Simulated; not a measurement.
{"series": "Selective deposition: Mo(CO)₆ [hexacarbonylmolybdenum] on a layer of EtSH [ethanethiol] on each surface", "what_changes": "the surface", "about": "These values are gathered from the members' own records, and the series may have further members that aren't given here. A pair of members is compared in the methods that have both. The methods disagree on it if two put it in opposite orders, each by more than any stated margin, and it's otherwise too close to tell if one is within that margin. Signs are counted likewise. A percentage is null where the mean size is within the margin. Agreement between methods doesn't show that they're right.", "quantities": [{"quantity": "the whole precursor's adsorption energy on the full layer, in eV", "methods_and_checks": ["Plane-wave PAW DFT on slabs in the DFT code. Learned potentials proposed the structures, r²SCAN+rVV10 converged them, and any other method is a single point on those. Energies have no zero-point terms. Each member has the fastest of its searched reactions, by transition-state theory at 250 °C and 10 Pa, so the sort can change along the series. A product can fall back until its by-product leaves, or until a further step uses it up, which is assumed to take a second. An H atom that splits off an arriving molecule on a metal is assumed not to return. The layer is one packing in a small periodic cell, on an ideal slab, and a missing molecule repeats in every cell. A real layer has a range of gaps, and boundaries and dirt, and can spread aside to make room. A co-reactant can also change it, as by hydrolysing a silane's remaining ligands. So these numbers don't say whether a real film grows. No barrier in a layer has been checked against a measurement. Forty cases on layers were searched again, from another seed and with twice the effort. In r²SCAN+rVV10, 76 bound states moved by 0.06 eV on average (5% of the binding), and three were lower by 0.2 to 0.9 eV. 126 reactions' tops moved by 0.15 eV (13% of their mean distance from the gas's level): 12 were lower by 0.2 to 1.3 eV, and 14 higher by 0.2 to 1.0. So the fastest rate at 250 °C moved over a hundredfold on 17 of 75 faces. Both searches share their potentials and their rules for sites, and can miss the same path. These are calculated steps on ideal slabs, and no forecast of whether or where a film grows, even where the methods agree. A rule that we built on such steps called 22 of 50 published cases of selective deposition rightly (44%), where always saying “no selectivity” gets 25."], "members": [{"member": "amorphous Al₂O₃ with 7.2 OH per nm²", "r²SCAN+rVV10": -0.48, "rev-vdW-DF2": -0.37, "optB88-vdW": -0.6, "HSE06-D3(BJ)": -0.54, "ωB97M-V": -0.55}, {"member": "bare TiN(100)", "r²SCAN+rVV10": -0.41, "rev-vdW-DF2": -0.31, "optB88-vdW": -0.52}, {"member": "bare W(110)", "r²SCAN+rVV10": -0.36, "rev-vdW-DF2": -0.26, "optB88-vdW": -0.44}]}, {"quantity": "the energy of the fastest reaction's top on the full layer, from the reactants, in eV"}, {"quantity": "the whole precursor's adsorption energy on the layer with one molecule missing, in eV", "methods_and_checks": ["Plane-wave PAW DFT on slabs in the DFT code. Learned potentials proposed the structures, r²SCAN+rVV10 converged them, and any other method is a single point on those. Energies have no zero-point terms. Each member has the fastest of its searched reactions, by transition-state theory at 250 °C and 10 Pa, so the sort can change along the series. A product can fall back until its by-product leaves, or until a further step uses it up, which is assumed to take a second. An H atom that splits off an arriving molecule on a metal is assumed not to return. The layer is one packing in a small periodic cell, on an ideal slab, and a missing molecule repeats in every cell. A real layer has a range of gaps, and boundaries and dirt, and can spread aside to make room. A co-reactant can also change it, as by hydrolysing a silane's remaining ligands. So these numbers don't say whether a real film grows. No barrier in a layer has been checked against a measurement. Forty cases on layers were searched again, from another seed and with twice the effort. In r²SCAN+rVV10, 76 bound states moved by 0.06 eV on average (5% of the binding), and three were lower by 0.2 to 0.9 eV. 126 reactions' tops moved by 0.15 eV (13% of their mean distance from the gas's level): 12 were lower by 0.2 to 1.3 eV, and 14 higher by 0.2 to 1.0. So the fastest rate at 250 °C moved over a hundredfold on 17 of 75 faces. Both searches share their potentials and their rules for sites, and can miss the same path. These are calculated steps on ideal slabs, and no forecast of whether or where a film grows, even where the methods agree. A rule that we built on such steps called 22 of 50 published cases of selective deposition rightly (44%), where always saying “no selectivity” gets 25."], "members": [{"member": "amorphous Al₂O₃ with 7.2 OH per nm²", "r²SCAN+rVV10": -0.69, "rev-vdW-DF2": -0.57, "optB88-vdW": -0.83, "HSE06-D3(BJ)": -0.75, "ωB97M-V": -0.75}, {"member": "bare TiN(100)", "r²SCAN+rVV10": -0.72, "rev-vdW-DF2": -0.41, "optB88-vdW": -0.76}, {"member": "bare W(110)", "r²SCAN+rVV10": -0.49, "rev-vdW-DF2": -0.22, "optB88-vdW": -0.41}]}, {"quantity": "the energy of the fastest reaction's top on the layer with one molecule missing, from the reactants, in eV"}]}